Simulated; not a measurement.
{"material": "amorphous Si₅₆Mg₃₉Al₅ oxide", "family": "silicate, aluminate and oxynitride glasses", "design": {"Al": 5, "Mg": 39, "Sr": 0, "La": 0, "Y": 0, "Sc": 0, "Ta": 0, "Ti": 0, "nitrogen": 0}, "nominal_atomic_percent": {"Si": 21.66, "Mg": 15.09, "Al": 1.93, "O": 61.31}, "method": "One small cell of this glass, which a learned potential quenched from the melt. r²SCAN in the DFT code relaxed the atoms without spin, in a cell whose volume the potential had set, and HSE06 was run on the result. A gap lies between a cell's highest filled and lowest empty levels at Γ, so tail and defect states count. The formation energy is from the elements' crystals and O₂ and N₂ molecules, with no correction. The quench is many orders of magnitude faster than any real melt's, and the glass has no hydrogen or pores, so a deposited film may be denser or lighter. This composition may crystallise or unmix when it is really melted.", "check_against_measurements": "None of these values has been checked against measurements.", "atoms_in_the_cell": {"Al": 2, "Mg": 12, "O": 49, "Si": 17}, "shows_crystalline_order": false, "formation_energy_ev_per_atom": -2.928, "r2scan_gap_ev": 3.938, "hse06_gap_ev": 4.999, "relaxation": {"converged": true, "steps": 6, "energy_change_ev": -0.086, "largest_force_left_ev_per_angstrom": 0.033}, "structure_from_the_learned_potential": {"cubic_cell_side_angstrom": 10.182, "positions_angstrom": {"Al": [[7.118, 8.005, 5.837], [3.04, 1.233, 6.905]], "Mg": [[7.283, 0.496, 0.686], [5.73, 6.252, 3.842], [4.746, 8.855, 1.724], [9.242, 9.732, 5.249], [2.431, 8.761, 9.181], [4.995, 6.303, 6.497], [0.051, 3.033, 5.593], [7.16, 6.091, 0.662], [5.691, 0.077, 7.598], [9.44, 8.047, 8.301], [7.935, 3.457, 9.272], [5.121, 3.18, 7.958]], "O": [[1.21, 6.509, 4.091], [4.164, 0.017, 6.135], [5.921, 1.907, 2.019], [6.126, 7.935, 7.46], [8.644, 7.191, 6.717], [4.358, 5.095, 4.97], [3.438, 7.415, 8.218], [4.666, 0.029, 3.519], [0.117, 4.374, 2.774], [9.293, 4.695, 5.734], [8.289, 4.526, 0.784], [7.978, 8.488, 4.255], [9.176, 8.355, 1.805], [1.345, 1.546, 6.209], [7.766, 4.822, 7.895], [3.764, 2.401, 0.783], [4.081, 2.648, 3.798], [5.146, 4.537, 1.581], [6.837, 6.057, 5.604], [2.977, 8.445, 4.339], [1.588, 8.08, 2.063], [3.735, 2.85, 6.381], [4.441, 6.944, 2.345], [6.407, 9.673, 9.348], [3.325, 5.778, 0.156], [4.711, 5.138, 8.103], [0.05, 1.9, 8.358], [8.883, 1.554, 0.301], [7.171, 6.714, 2.506], [6.089, 2.973, 9.789], [5.363, 8.01, 5.027], [1.911, 3.955, 4.719], [5.507, 7.057, 9.854], [2.02, 10.174, 7.912], [0.523, 9.171, 4.266], [3.642, 9.842, 0.308], [6.536, 1.941, 7.204], [8.851, 1.582, 5.548], [0.605, 8.319, 9.769], [3.852, 1.536, 8.548], [7.959, 7.496, 9.531], [6.738, 9.257, 1.943], [7.13, 9.899, 6.156], [0.405, 3.56, 0.226], [1.579, 1.238, 0.142], [9.743, 9.669, 7.199], [2.659, 4.945, 2.489], [6.455, 1.748, 4.545], [0.19, 6.139, 0.89]], "Si": [[6.557, 8.083, 9.024], [1.511, 8.098, 3.73], [8.203, 5.563, 6.514], [0.176, 1.993, 10.001], [5.261, 1.584, 3.508], [4.185, 6.301, 9.075], [1.425, 5.016, 3.528], [0.314, 7.75, 1.073], [5.248, 3.012, 0.964], [7.779, 8.214, 2.664], [7.291, 1.349, 5.89], [0.611, 0.666, 7.418], [3.859, 5.615, 1.678], [3.205, 1.171, 10.053], [3.569, 3.681, 4.988], [9.845, 4.643, 1.206], [4.281, 9.217, 4.826]]}}, "structure_relaxed_by_dft": {"cubic_cell_side_angstrom": 10.182, "positions_angstrom": {"Al": [[7.115, 7.993, 5.838], [3.03, 1.243, 6.901]], "Mg": [[7.353, 0.427, 0.681], [5.761, 6.215, 3.811], [4.757, 8.841, 1.703], [9.241, 9.71, 5.268], [2.413, 8.755, 9.175], [4.976, 6.315, 6.477], [0.036, 3.032, 5.566], [7.263, 6.131, 0.628], [5.698, 0.079, 7.592], [9.46, 8.05, 8.282], [7.908, 3.477, 9.25], [5.116, 3.19, 7.949]], "O": [[1.186, 6.526, 4.088], [4.157, 0.019, 6.131], [5.915, 1.905, 2.03], [6.116, 7.929, 7.463], [8.64, 7.195, 6.714], [4.357, 5.085, 4.948], [3.442, 7.425, 8.23], [4.682, 0.026, 3.517], [0.093, 4.367, 2.794], [9.285, 4.679, 5.748], [8.301, 4.504, 0.764], [7.977, 8.47, 4.257], [9.176, 8.374, 1.806], [1.333, 1.561, 6.215], [7.751, 4.847, 7.899], [3.751, 2.384, 0.773], [4.071, 2.641, 3.804], [5.099, 4.503, 1.644], [6.836, 6.065, 5.599], [2.978, 8.453, 4.317], [1.586, 8.089, 2.057], [3.718, 2.865, 6.372], [4.461, 6.934, 2.34], [6.402, 9.672, 9.344], [3.336, 5.789, 0.152], [4.711, 5.15, 8.083], [0.05, 1.916, 8.372], [8.899, 1.549, 0.319], [7.207, 6.692, 2.492], [6.069, 3.012, 9.805], [5.356, 8.015, 5.03], [1.895, 3.97, 4.713], [5.536, 7.048, 9.858], [2.018, 0.021, 7.926], [0.527, 9.187, 4.274], [3.637, 9.825, 0.289], [6.547, 1.945, 7.217], [8.848, 1.581, 5.546], [0.608, 8.292, 9.769], [3.875, 1.528, 8.544], [7.98, 7.532, 9.51], [6.742, 9.226, 1.94], [7.148, 9.897, 6.165], [0.437, 3.551, 0.259], [1.573, 1.207, 0.142], [9.756, 9.687, 7.211], [2.615, 4.971, 2.473], [6.434, 1.756, 4.581], [0.146, 6.141, 0.933]], "Si": [[6.561, 8.084, 9.014], [1.499, 8.111, 3.719], [8.205, 5.569, 6.514], [0.185, 1.995, 10.011], [5.264, 1.583, 3.524], [4.203, 6.311, 9.071], [1.397, 5.035, 3.531], [0.314, 7.751, 1.082], [5.228, 3.003, 0.982], [7.79, 8.193, 2.673], [7.299, 1.344, 5.906], [0.612, 0.688, 7.423], [3.843, 5.614, 1.679], [3.198, 1.154, 10.041], [3.554, 3.688, 4.976], [9.845, 4.625, 1.218], [4.276, 9.22, 4.823]]}}, "run_times": ["a learned potential's quench at 7 K/ps in LAMMPS, 4 melts to a run, 4 runs (398 to 401 atoms): 4,265 to 4,603 s each on 4 vCPUs (AMD EPYC).", "a learned potential's quench of 6 small cells in LAMMPS (80 atoms): 217 s on 4 vCPUs (AMD EPYC).", "r²SCAN relaxation, 6 runs (80 to 83 atoms): 18 to 56 s each on 16 vCPUs (AMD EPYC, Intel Xeon).", "r²SCAN single point, 6 runs (80 to 83 atoms): 8 to 18 s each on 16 vCPUs (Intel Xeon).", "HSE06 single point, 6 runs (80 to 83 atoms): 21 to 42 s each on 16 vCPUs (Intel Xeon)."]}